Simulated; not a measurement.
{"material": "Fm-3m MgO(100) on P6₃/mmc Al₅C₃N(0001)", "family": "junctions of semiconductors and insulators", "design": {"substrate": "Al5C3N", "film": "MgO", "fit": 1}, "method": "One abrupt interface between two stoichiometric slabs in vacuum, at 0 K, with the film strained to the substrate. Indices are on the axes of each space group's standard setting. Each crystal was relaxed beforehand in r²SCAN+rVV10 in VASP. The learned potential PET-MAD ranked its faces and endings, and with D3 chose the arrangement, and but for magnetic metals and some other magnets set the film's thinning and inner displacements and each slab's far face, which DFT holds as they are. r²SCAN+rVV10 in our DFT code (PAW, 480 eV, dipole correction) relaxed up to 6 Å on each side of the interface, and the same atoms of each slab alone, for up to three pairs of endings. The values are those of the pair with the highest work of separation less the cost of its two cuts, which is the potential's less what the bare slabs gain in DFT. Band edges are those of the unstrained bulk crystals in HSE06, plus any spin–orbit shift from r²SCAN in VASP, lined up by the atoms' potentials in each slab's middle, and followed to the interface along any field there.", "check_against_measurements": {"summary": "The valence offsets were compared with published measurements on 103 pairs, whatever face was measured, and the conduction offsets on 40, many of them derived from measured gaps. They were 0.91 and 0.93 eV off (root mean square). Half of the valence offsets were within 0.38 eV, but 19 missed by over 1 eV, and the worst by 3.9 eV. Sorted afterwards, those with a face that is said to be made neutral by a partly filled plane, or with a warning of a field, did no better than predicting no change, and those with a gap of over 6 eV were about 1.2 eV off. The work and the dipole are unchecked. About a fifth of the library was added after this comparison: most of its magnets, ordered alloys and semimetals, every crystal of over 24 atoms, and those with Pr, Nd or a noble gas.", "properties": {"valence offset": {"bar": "missed, with a mean error in a change of 0.92 eV, against a bar of 0.35 and 1.76 for predicting no change", "least_change_taken_as_resolved": "0.95 eV"}, "conduction offset": {"bar": "missed, with a mean error in a change of 0.70 eV, against a bar of 0.35 and 1.42 for predicting no change", "least_change_taken_as_resolved": "0.95 eV"}}}, "known_limit": "Our DFT code often warns that a k-mesh, which is shifted off Γ, lacks the crystal's symmetry. For 107 bulk crystals with that warning, the HSE06 gaps were within 0.1 eV of VASP's. Its effect on the slabs is untested.", "warnings": ["Nothing tests how far the two crystals would react in time, or whether this interface could be grown. Other faces, endings or oxygen contents can give very different values."], "substrate": {"formula": "Al5C3N", "space_group": "P6_3/mmc", "lattice_lengths_A": [3.322, 3.322, 20.757], "face": "(0001)", "cells_in_the_ending": 1, "outer_planes_before_relaxing": "AlC, Al at 2.2 Å", "on_the_relaxed_bare_face": "each element's outermost atom lies at a depth of 0.0 Å for Al, 0.2 Å for C and 8.4 Å for N", "hse06_gap_eV": 2.3, "r2scan_rvv10_gap_without_spin_orbit_coupling_eV": 1.8, "spin_orbit_coupling_included": false, "bare_ionisation_energy_eV": 4.83, "bare_electron_affinity_eV": 2.53}, "film": {"formula": "MgO", "space_group": "Fm-3m", "lattice_lengths_A": [4.185, 4.185, 4.185], "face": "(100)", "cells_in_the_ending": 1, "outer_planes_before_relaxing": "MgO, MgO at 2.1 Å", "on_the_relaxed_bare_face": "each element's outermost atom lies at a depth of 0.0 Å for O and 0.0 Å for Mg", "note": "The lattice lengths are the unstrained crystal's, and the bare levels the strained film's.", "hse06_gap_eV": 6.69, "r2scan_rvv10_gap_without_spin_orbit_coupling_eV": 5.78, "spin_orbit_coupling_included": false, "bare_ionisation_energy_eV": 6.2, "bare_electron_affinity_eV": -0.49}, "fit": "8 cells of MgO(100) on 7 of Al₅C₃N(0001), with [01-1] along [1-100], in 66.9 Å² and 270 atoms; the film is strained by −1.8% and −2.8% in the plane and +1.5% along its normal", "values": {"valence_offset_eV": -2.54, "conduction_offset_eV": 1.85, "work_of_separation_J_per_m2": 1.01, "shortest_distance_across_A": 2.02, "interface_dipole_eV": -1.16, "alignment": "straddling (type I), with the lower conduction edge in Al₅C₃N and the higher valence edge in Al₅C₃N"}, "standard_errors": {"work_of_separation_J_per_m2": 0.04, "valence_offset_eV": 0.14, "conduction_offset_eV": 0.14, "interface_dipole_eV": 0.08, "shortest_distance_across_A": 0.03}, "definitions": {"valence_offset_eV": "The film's valence edge less the substrate's.", "conduction_offset_eV": "The film's conduction edge less the substrate's.", "work_of_separation_J_per_m2": "The energy to part the interface into two relaxed slabs, with the film still strained.", "shortest_distance_across_A": "The shortest distance between an atom of the substrate and one of the film.", "interface_dipole_eV": "How far joining raises the film's levels against the substrate's, from where a common vacuum level puts them.", "standard_errors": "Rough allowances for tied endings, a field in a slab, charge in r²SCAN's bands or a semimetal's gap on the k-mesh. They aren't statistical, and leave out the method's own error."}, "search": ["the learned potential PET-MAD, with D3's dispersion, relaxed 32 placings of 2 pairs of endings, and has a work of separation of 1.11 J/m² for this one", "Al₅C₃N ends, before relaxing and in one cell of its face, in AlC, Al at 2.2 Å", "MgO ends, before relaxing and in one cell of its face, in MgO, MgO at 2.1 Å"], "other_endings": ["in the same DFT with Al₅C₃N ending in AlN, AlC at 2.1 Å, which ranks 0.08 J/m² behind: valence offset −2.26 eV, conduction offset +2.14 eV, dipole −1.32 eV and work of separation 0.93 J/m², with a bare ionisation energy of 5.27 eV for Al₅C₃N and O–Al nearest across (its joined cell's furthest atom, of Al, moved 0.35 Å)", "another pair of endings ties with the first, in this ranking or in the potential's alone, so its values could have come first"], "bonding": "shortest distance across 2.02 Å (O–Al, the film's atom first); contacts within 1.17 times their covalent radii and 0.7 Å of both atoms' shortest: O–Al 4.5 per nm² at 2.02–2.05 Å, Mg–C 3.0 per nm² at 2.54 Å, Mg–Al 12.0 per nm² at 2.85–2.97 Å", "structure": {"cell_A": [[0.0, 5.754, 0.0], [-11.628, -2.877, 0.0], [0.0, 0.0, 51.2]], "symbols": "Al N Al C Al C Al C Al Al N Al C Al C Al C Al Al N Al C Al C Al C Al Al N Al C Al C Al C Al Al N Al C Al C Al C Al Al N Al C Al C Al C Al Al N Al C Al C Al C Al Al N Al C Al C Al C Al Al N Al C Al C Al C Al Al N Al C Al C Al C Al Al N Al C Al C Al C Al Al N Al C Al C Al C Al Al N Al C Al C Al C Al Al N Al C Al C Al C Al Mg O Mg O Mg O Mg O Mg O Mg O Mg O Mg O Mg O Mg O Mg O Mg O Mg O Mg O Mg O Mg O Mg O Mg O Mg O Mg O Mg O Mg O Mg O Mg O Mg O Mg O Mg O Mg O Mg O Mg O Mg O Mg O Mg O Mg O Mg O Mg O Mg O Mg O Mg O Mg O Mg O Mg O Mg O Mg O Mg O Mg O Mg O Mg O Mg O Mg O Mg O Mg O Mg O Mg O Mg O Mg O Mg O Mg O Mg O Mg O Mg O Mg O Mg O Mg O Mg O Mg O Mg O Mg O Mg O Mg O Mg O Mg O", "substrate_atoms": 126, "positions_from_the_learned_potential_A": [[-8.3, 0.96, 6.66], [-9.96, -0.0, 6.52], [-9.97, -0.0, 8.55], [-8.3, 0.96, 8.87], [-8.31, 0.96, 10.78], [-9.97, -0.0, 11.77], [-9.97, 1.92, 12.76], [-9.97, 1.92, 14.68], [-9.97, -0.0, 14.97], [-9.97, 1.92, 16.96], [-9.97, -0.0, 16.96], [-9.97, -0.0, 18.95], [-9.97, 1.92, 19.24], [-9.97, 1.91, 21.16], [-9.97, 0.0, 22.12], [-8.33, 0.89, 23.15], [-8.35, 0.95, 25.08], [-9.97, -0.04, 25.47], [-4.98, 0.96, 6.66], [-6.64, -0.0, 6.52], [-6.64, -0.0, 8.55], [-4.98, 0.96, 8.87], [-4.98, 0.96, 10.78], [-6.64, -0.0, 11.77], [-6.64, 1.92, 12.76], [-6.64, 1.92, 14.68], [-6.64, -0.0, 14.97], [-6.64, 1.92, 16.96], [-6.64, -0.0, 16.96], [-6.64, -0.0, 18.95], [-6.64, 1.92, 19.24], [-6.66, 1.92, 21.16], [-6.66, 0.0, 22.13], [-5.06, 0.94, 23.15], [-5.07, 0.94, 25.1], [-6.74, -0.05, 25.47], [-6.64, 3.83, 6.66], [-8.3, 2.87, 6.52], [-8.3, 2.87, 8.55], [-6.64, 3.83, 8.87], [-6.64, 3.84, 10.78], [-8.31, 2.88, 11.77], [-8.31, -0.96, 12.76], [-8.31, -0.96, 14.68], [-8.31, 2.88, 14.97], [-8.31, -0.96, 16.96], [-8.31, 2.88, 16.96], [-8.31, 2.88, 18.95], [-8.31, -0.96, 19.24], [-8.29, -0.96, 21.14], [-8.3, 2.88, 22.19], [-6.59, 3.88, 23.11], [-6.59, 3.83, 25.04], [-8.28, 2.86, 25.03], [-1.66, 0.96, 6.66], [-3.32, -0.0, 6.52], [-3.32, -0.0, 8.55], [-1.66, 0.96, 8.87], [-1.66, 0.96, 10.78], [-3.32, -0.0, 11.77], [-3.32, 1.92, 12.76], [-3.32, 1.92, 14.68], [-3.32, -0.0, 14.97], [-3.32, 1.92, 16.96], [-3.32, -0.0, 16.96], [-3.32, -0.0, 18.95], [-3.32, 1.92, 19.24], [-3.35, 1.92, 21.15], [-3.34, 0.0, 22.17], [-1.72, 1.0, 23.11], [-1.72, 0.95, 25.04], [-3.4, -0.02, 25.2], [-3.32, 3.83, 6.66], [-4.98, 2.87, 6.52], [-4.98, 2.87, 8.55], [-3.32, 3.83, 8.87], [-3.32, 3.84, 10.78], [-4.98, 2.88, 11.77], [-4.98, -0.96, 12.76], [-4.98, -0.96, 14.68], [-4.98, 2.88, 14.97], [-4.98, -0.96, 16.96], [-4.98, 2.88, 16.96], [-4.98, 2.88, 18.95], [-4.98, -0.96, 19.24], [-4.96, -0.96, 21.15], [-4.97, 2.88, 22.17], [-3.25, 3.82, 23.15], [-3.24, 3.82, 25.1], [-4.91, 2.86, 25.2], [-9.97, -1.92, 6.66], [-11.63, 2.87, 6.52], [-11.63, 2.87, 8.55], [-9.96, -1.92, 8.87], [-9.97, -1.92, 10.78], [0.0, 0.0, 11.77], [-0.0, 1.92, 12.76], [-0.0, 1.92, 14.68], [0.0, 0.0, 14.97], [-0.0, 1.92, 16.96], [0.0, 0.0, 16.96], [0.0, 0.0, 18.95], [-0.0, 1.92, 19.24], [-0.01, 1.91, 21.14], [-0.01, -0.0, 22.19], [-9.97, -1.86, 23.08], [-9.97, -1.92, 25.01], [-0.03, 5.74, 25.03], [-11.63, 0.96, 6.66], [-1.66, 2.87, 6.52], [-1.66, 2.87, 8.55], [-11.63, 0.96, 8.87], [-11.63, 0.96, 10.78], [-1.66, 2.88, 11.77], [-1.66, 4.8, 12.76], [-1.66, 4.8, 14.68], [-1.66, 2.88, 14.97], [-1.66, 4.8, 16.96], [-1.66, 2.88, 16.96], [-1.66, 2.88, 18.95], [-1.66, 4.8, 19.24], [-1.64, 4.8, 21.16], [-1.65, 2.88, 22.13], [-11.61, 0.89, 23.15], [-11.59, 0.95, 25.08], [-1.57, 2.83, 25.47], [-11.42, -1.63, 44.67], [-1.24, 2.68, 44.68], [-1.24, 2.68, 42.55], [-11.42, -1.63, 42.53], [-2.69, 4.12, 40.43], [-1.24, 2.68, 40.41], [-1.24, 2.68, 38.3], [-11.41, 1.24, 38.3], [-11.41, -1.63, 36.18], [-1.24, 2.68, 36.18], [-1.24, 2.68, 34.06], [-2.69, 1.24, 34.06], [-11.41, -1.63, 31.93], [-1.24, 2.68, 31.95], [-1.25, 2.69, 29.83], [-11.41, -1.6, 29.8], [-11.41, -1.67, 27.67], [-1.29, 2.7, 27.51], [-11.42, 1.24, 44.67], [-1.24, -0.19, 44.68], [-1.24, -0.19, 42.55], [-11.42, 1.24, 42.53], [-2.69, 1.24, 40.43], [-1.24, -0.19, 40.41], [-1.24, -0.19, 38.3], [-11.41, -1.63, 38.3], [-11.41, 1.24, 36.18], [-1.24, -0.19, 36.18], [-1.24, -0.19, 34.06], [-2.69, 4.12, 34.06], [-11.41, 1.24, 31.93], [-1.23, -0.19, 31.94], [-1.24, -0.21, 29.81], [-11.42, 1.22, 29.82], [-11.44, 1.29, 27.55], [-1.24, -0.2, 27.8], [-2.7, 1.24, 44.67], [-4.15, 2.68, 44.68], [-4.15, 2.68, 42.55], [-2.7, 1.24, 42.53], [-5.6, 4.12, 40.43], [-4.15, 2.68, 40.41], [-4.15, 2.68, 38.3], [-2.69, 4.12, 38.3], [-2.69, 1.24, 36.18], [-4.15, 2.68, 36.18], [-4.15, 2.68, 34.06], [-5.6, 1.24, 34.06], [-2.69, 1.25, 31.93], [-4.15, 2.68, 31.95], [-4.16, 2.68, 29.81], [-2.68, 1.26, 29.83], [-2.68, 1.22, 27.69], [-4.17, 2.69, 27.75], [-2.7, 4.12, 44.67], [-4.15, -0.19, 44.68], [-4.15, -0.19, 42.55], [-2.7, 4.12, 42.53], [-5.6, 1.24, 40.43], [-4.15, -0.19, 40.41], [-4.15, -0.19, 38.3], [-2.69, 1.24, 38.3], [-2.69, 4.12, 36.18], [-4.15, -0.19, 36.18], [-4.15, -0.19, 34.06], [-5.6, 4.12, 34.06], [-2.7, 4.12, 31.93], [-4.14, -0.19, 31.95], [-4.14, -0.19, 29.81], [-2.69, 4.11, 29.84], [-2.76, 4.14, 27.64], [-4.13, -0.19, 27.75], [-5.6, 1.24, 44.67], [-7.06, 2.68, 44.68], [-7.06, 2.68, 42.55], [-5.6, 1.24, 42.53], [-8.51, -1.63, 40.43], [-7.06, 2.68, 40.41], [-7.05, 2.68, 38.3], [-5.6, 4.12, 38.3], [-5.6, 1.24, 36.18], [-7.05, 2.68, 36.18], [-7.05, 2.68, 34.06], [-8.51, 1.24, 34.06], [-5.6, 1.24, 31.93], [-7.06, 2.68, 31.94], [-7.06, 2.67, 29.81], [-5.6, 1.23, 29.84], [-5.54, 1.26, 27.64], [-7.06, 2.67, 27.8], [-5.6, 4.12, 44.67], [-7.06, -0.19, 44.68], [-7.06, -0.19, 42.55], [-5.6, 4.12, 42.53], [-8.51, 1.24, 40.43], [-7.06, -0.19, 40.41], [-7.05, -0.19, 38.3], [-5.6, 1.24, 38.3], [-5.6, 4.12, 36.18], [-7.05, -0.19, 36.18], [-7.05, -0.19, 34.06], [-8.51, -1.63, 34.06], [-5.6, 4.12, 31.93], [-7.06, -0.19, 31.95], [-7.05, -0.18, 29.82], [-5.62, 4.14, 29.83], [-5.62, 4.1, 27.69], [-7.01, -0.18, 27.51], [-8.51, 1.24, 44.67], [-9.96, 2.68, 44.68], [-9.96, 2.68, 42.55], [-8.51, 1.24, 42.53], [-11.42, -1.63, 40.43], [-9.96, 2.68, 40.41], [-9.96, 2.68, 38.3], [-8.51, -1.63, 38.3], [-8.51, 1.24, 36.18], [-9.96, 2.68, 36.18], [-9.96, 2.68, 34.06], [-11.41, 1.24, 34.06], [-8.51, 1.24, 31.93], [-9.96, 2.68, 31.93], [-9.96, 2.67, 29.8], [-8.51, 1.22, 29.82], [-8.49, 1.29, 27.56], [-9.96, 2.67, 27.8], [-8.51, -1.63, 44.67], [-9.96, -0.19, 44.68], [-9.96, -0.19, 42.55], [-8.51, -1.63, 42.53], [-11.42, 1.24, 40.43], [-9.96, -0.19, 40.41], [-9.96, -0.19, 38.3], [-8.51, 1.24, 38.3], [-8.51, -1.63, 36.18], [-9.96, -0.19, 36.18], [-9.96, -0.19, 34.06], [-11.41, -1.63, 34.06], [-8.51, -1.63, 31.92], [-9.96, -0.2, 31.95], [-9.96, -0.18, 29.81], [-8.51, -1.6, 29.8], [-8.52, -1.67, 27.67], [-9.96, -0.18, 27.49]], "relaxed_positions_A": [[-8.3, 0.96, 6.66], [-9.96, -0.0, 6.52], [-9.97, -0.0, 8.55], [-8.3, 0.96, 8.87], [-8.31, 0.96, 10.78], [-9.97, 0.0, 11.77], [-9.97, 1.92, 12.76], [-9.97, 1.92, 14.68], [-9.97, 0.0, 14.97], [-9.97, 1.92, 16.96], [-9.97, 0.0, 16.96], [-9.97, 0.0, 18.95], [-9.97, 1.92, 19.24], [-9.97, 1.91, 21.17], [-9.97, 0.0, 22.12], [-8.32, 0.9, 23.17], [-8.34, 0.94, 25.1], [-9.97, -0.05, 25.5], [-4.98, 0.96, 6.66], [-6.64, -0.0, 6.52], [-6.64, -0.0, 8.55], [-4.98, 0.96, 8.87], [-4.98, 0.96, 10.78], [-6.64, 0.0, 11.77], [-6.64, 1.92, 12.76], [-6.64, 1.92, 14.68], [-6.64, 0.0, 14.97], [-6.64, 1.92, 16.96], [-6.64, 0.0, 16.96], [-6.64, 0.0, 18.95], [-6.64, 1.92, 19.24], [-6.66, 1.92, 21.17], [-6.65, 0.0, 22.14], [-5.05, 0.95, 23.17], [-5.07, 0.93, 25.11], [-6.74, -0.05, 25.5], [-6.64, 3.83, 6.66], [-8.3, 2.87, 6.52], [-8.3, 2.87, 8.55], [-6.64, 3.83, 8.87], [-6.64, 3.84, 10.78], [-8.31, 2.88, 11.77], [-8.31, -0.96, 12.76], [-8.31, -0.96, 14.68], [-8.31, 2.88, 14.97], [-8.31, -0.96, 16.96], [-8.31, 2.88, 16.96], [-8.31, 2.88, 18.95], [-8.31, -0.96, 19.24], [-8.29, -0.96, 21.15], [-8.3, 2.88, 22.17], [-6.58, 3.87, 23.13], [-6.58, 3.82, 25.06], [-8.27, 2.86, 25.11], [-1.66, 0.96, 6.66], [-3.32, -0.0, 6.52], [-3.32, -0.0, 8.55], [-1.66, 0.96, 8.87], [-1.66, 0.96, 10.78], [-3.32, 0.0, 11.77], [-3.32, 1.92, 12.76], [-3.32, 1.92, 14.68], [-3.32, 0.0, 14.97], [-3.32, 1.92, 16.96], [-3.32, 0.0, 16.96], [-3.32, 0.0, 18.95], [-3.32, 1.92, 19.24], [-3.35, 1.92, 21.16], [-3.34, 0.0, 22.16], [-1.73, 0.99, 23.13], [-1.73, 0.94, 25.06], [-3.41, -0.04, 25.29], [-3.32, 3.83, 6.66], [-4.98, 2.87, 6.52], [-4.98, 2.87, 8.55], [-3.32, 3.83, 8.87], [-3.32, 3.84, 10.78], [-4.98, 2.88, 11.77], [-4.98, -0.96, 12.76], [-4.98, -0.96, 14.68], [-4.98, 2.88, 14.97], [-4.98, -0.96, 16.96], [-4.98, 2.88, 16.96], [-4.98, 2.88, 18.95], [-4.98, -0.96, 19.24], [-4.96, -0.96, 21.16], [-4.96, 2.88, 22.16], [-3.25, 3.83, 23.17], [-3.23, 3.81, 25.11], [-4.9, 2.84, 25.29], [-9.97, -1.92, 6.66], [-11.63, 2.87, 6.52], [-11.63, 2.87, 8.55], [-9.96, -1.92, 8.87], [-9.97, -1.92, 10.78], [0.0, 0.0, 11.77], [0.0, 1.92, 12.76], [0.0, 1.92, 14.68], [0.0, 0.0, 14.97], [0.0, 1.92, 16.96], [0.0, 0.0, 16.96], [0.0, 0.0, 18.95], [0.0, 1.92, 19.24], [-0.02, 1.92, 21.15], [-0.01, -0.0, 22.17], [-9.97, -1.88, 23.1], [-9.97, -1.93, 25.02], [-0.03, 5.73, 25.11], [-11.63, 0.96, 6.66], [-1.66, 2.87, 6.52], [-1.66, 2.87, 8.55], [-11.63, 0.96, 8.87], [-11.63, 0.96, 10.78], [-1.66, 2.88, 11.77], [-1.66, 4.8, 12.76], [-1.66, 4.8, 14.68], [-1.66, 2.88, 14.97], [-1.66, 4.8, 16.96], [-1.66, 2.88, 16.96], [-1.66, 2.88, 18.95], [-1.66, 4.8, 19.24], [-1.65, 4.8, 21.17], [-1.65, 2.88, 22.14], [-11.61, 0.9, 23.17], [-11.59, 0.94, 25.1], [-1.57, 2.82, 25.5], [-11.42, -1.64, 44.73], [-1.24, 2.68, 44.74], [-1.24, 2.68, 42.61], [-11.42, -1.64, 42.59], [-2.7, 4.12, 40.49], [-1.24, 2.68, 40.47], [-1.24, 2.68, 38.37], [-11.42, 1.24, 38.37], [-11.42, -1.63, 36.24], [-1.24, 2.68, 36.24], [-1.24, 2.68, 34.12], [-2.69, 1.24, 34.12], [-11.42, -1.63, 31.99], [-1.24, 2.68, 32.0], [-1.25, 2.69, 29.89], [-11.41, -1.6, 29.84], [-11.4, -1.67, 27.74], [-1.29, 2.69, 27.53], [-11.42, 1.24, 44.73], [-1.24, -0.2, 44.74], [-1.24, -0.2, 42.61], [-11.42, 1.24, 42.59], [-2.7, 1.24, 40.49], [-1.24, -0.2, 40.47], [-1.24, -0.2, 38.37], [-11.42, -1.63, 38.37], [-11.42, 1.24, 36.24], [-1.24, -0.2, 36.24], [-1.24, -0.2, 34.12], [-2.69, 4.12, 34.12], [-11.42, 1.24, 31.99], [-1.24, -0.2, 31.98], [-1.23, -0.21, 29.85], [-11.42, 1.21, 29.86], [-11.44, 1.28, 27.61], [-1.23, -0.21, 27.83], [-2.7, 1.24, 44.73], [-4.15, 2.68, 44.74], [-4.15, 2.68, 42.61], [-2.7, 1.24, 42.59], [-5.6, 4.12, 40.49], [-4.15, 2.68, 40.47], [-4.15, 2.68, 38.37], [-2.69, 4.12, 38.37], [-2.69, 1.24, 36.24], [-4.15, 2.68, 36.24], [-4.15, 2.68, 34.12], [-5.6, 1.24, 34.12], [-2.69, 1.24, 31.99], [-4.15, 2.68, 31.99], [-4.16, 2.68, 29.86], [-2.68, 1.26, 29.86], [-2.67, 1.22, 27.74], [-4.18, 2.68, 27.75], [-2.7, 4.12, 44.73], [-4.15, -0.2, 44.74], [-4.15, -0.2, 42.61], [-2.7, 4.12, 42.59], [-5.6, 1.24, 40.49], [-4.15, -0.2, 40.47], [-4.15, -0.2, 38.37], [-2.69, 1.24, 38.37], [-2.69, 4.12, 36.24], [-4.15, -0.2, 36.24], [-4.15, -0.2, 34.12], [-5.6, 4.12, 34.12], [-2.7, 4.12, 31.99], [-4.14, -0.2, 31.99], [-4.14, -0.2, 29.86], [-2.7, 4.11, 29.86], [-2.74, 4.13, 27.69], [-4.11, -0.19, 27.74], [-5.6, 1.24, 44.73], [-7.06, 2.68, 44.74], [-7.06, 2.68, 42.61], [-5.6, 1.24, 42.59], [-8.51, -1.64, 40.49], [-7.06, 2.68, 40.47], [-7.06, 2.68, 38.37], [-5.6, 4.12, 38.37], [-5.6, 1.24, 36.24], [-7.06, 2.68, 36.24], [-7.06, 2.68, 34.12], [-8.51, 1.24, 34.12], [-5.6, 1.24, 31.99], [-7.06, 2.68, 31.98], [-7.06, 2.67, 29.85], [-5.6, 1.23, 29.86], [-5.55, 1.26, 27.68], [-7.07, 2.67, 27.83], [-5.6, 4.12, 44.73], [-7.06, -0.2, 44.74], [-7.06, -0.2, 42.61], [-5.6, 4.12, 42.59], [-8.51, 1.24, 40.49], [-7.06, -0.2, 40.47], [-7.06, -0.2, 38.37], [-5.6, 1.24, 38.37], [-5.6, 4.12, 36.24], [-7.06, -0.2, 36.24], [-7.06, -0.2, 34.12], [-8.51, -1.63, 34.12], [-5.6, 4.12, 31.99], [-7.05, -0.2, 32.0], [-7.05, -0.19, 29.88], [-5.61, 4.14, 29.86], [-5.63, 4.1, 27.74], [-7.01, -0.19, 27.53], [-8.51, 1.24, 44.73], [-9.96, 2.68, 44.74], [-9.96, 2.68, 42.61], [-8.51, 1.24, 42.59], [-11.42, -1.64, 40.49], [-9.96, 2.68, 40.47], [-9.96, 2.68, 38.37], [-8.51, -1.63, 38.37], [-8.51, 1.24, 36.24], [-9.96, 2.68, 36.24], [-9.96, 2.68, 34.12], [-11.42, 1.24, 34.12], [-8.51, 1.24, 31.99], [-9.96, 2.68, 31.98], [-9.96, 2.66, 29.85], [-8.51, 1.21, 29.86], [-8.49, 1.28, 27.61], [-9.96, 2.67, 27.83], [-8.51, -1.64, 44.73], [-9.96, -0.2, 44.74], [-9.96, -0.2, 42.61], [-8.51, -1.64, 42.59], [-11.42, 1.24, 40.49], [-9.96, -0.2, 40.47], [-9.96, -0.2, 38.37], [-8.51, 1.24, 38.37], [-8.51, -1.63, 36.24], [-9.96, -0.2, 36.24], [-9.96, -0.2, 34.12], [-11.42, -1.63, 34.12], [-8.51, -1.63, 31.99], [-9.96, -0.2, 32.0], [-9.96, -0.18, 29.88], [-8.51, -1.6, 29.84], [-8.52, -1.67, 27.74], [-9.96, -0.19, 27.52]], "largest_force_eV_per_A": 0.073}, "run_times": ["structure search with the learned potential PET-MAD and D3 (270 atoms): 588 s on 16 vCPUs (AMD EPYC).", "r²SCAN+rVV10 potentials and edges of a bulk crystal in our DFT code, 2 runs (2 to 18 atoms): 6 to 10 s each on 16 vCPUs (AMD EPYC, Intel Xeon).", "HSE06 band edges of a bulk crystal in our DFT code, 2 runs (2 to 18 atoms): 4 to 8 s each on 16 vCPUs (AMD EPYC).", "r²SCAN+rVV10 relaxation of a slab in our DFT code, 5 runs (126 to 270 atoms): 62 to 858 s each on 16 vCPUs (AMD EPYC, Intel Xeon).", "r²SCAN+rVV10 single point of a slab in our DFT code, 5 runs (126 to 270 atoms): 24 to 390 s each on 16 vCPUs (AMD EPYC, Intel Xeon)."]}